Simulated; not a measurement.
{"reaction": "GaH2(C2H5) + BH3 → GaH3 + BH2CH2CH3", "what": "Exchange of ligands in the gas: C2H5 on Ga changes places with H on the B of BH3.", "about": "One reaction of two uncharged molecules in the gas. The first is a precursor for atomic layer or chemical vapour deposition, a fragment of one or the product of its earlier exchanges, and the other a co-reactant, etchant, by-product or radical that it may meet. Such reactions run where doses overlap, and are only analogues of those on a surface. The reaction was listed by rule, so the same pair may react faster in another way, and its molecules may never have been made. Each is taken as a monomer, though some, such as BH3 and many of Al's, dimerise. Formulas show which atoms are joined, and no multiple bonds.", "method": {"program": "PySCF 2.15.1, in Gaussian basis sets with density fitting. Elements beyond Kr have scalar-relativistic core potentials, and lighter ones no relativity.", "search": "The learned potential OrbMol-v2 searched each molecule's shapes, conformers and spins. It sought the path from random guesses with the bonds half made, and by drawing the free molecules together, and followed each saddle down on both sides. Isomers of one complex are taken to interconvert freely.", "structures": "The lowest few forms of each molecule and the lowest path's saddles were relaxed in ωB97X-D3(BJ), in def2-TZVP with def2-SVP on C and H. So were that path's intermediates, and the reactants' complex and the deepest one where the potential binds them by over 34 kJ/mol, in one whole spin. That functional also gave the harmonic vibrations (by finite differences), the dipoles, the Mayer bond orders and the Hirshfeld charges, whose free atoms are spherical, spin-restricted Hartree–Fock ones.", "energies": "Single points on those structures in def2-TZVPD, with no counterpoise correction. ωB97M-V is the main method, and each molecule has the spin that is lowest in it. Open shells are unrestricted, and so is a singlet saddle, pair's complex or molecule with a partly filled d shell, where ωB97X-D3(BJ) finds that lower. Those states were tested for stability only in that functional, from which the others start. The d⁰ molecules of Cr, Ru and Os were tested too, unless a doubt says otherwise, but are taken as open shells only where all four functionals prefer that by 8 kJ/mol or more, since exact exchange favours it. Other singlet molecules are restricted and untested. r²SCAN has no exact exchange, and usually puts barriers too low. Spin–orbit coupling is left out, but for the levels of free O, OH and halogen atoms, which are from separate first-order PBE0 runs in our DFT code.", "CCSD(T)": "On restricted Hartree–Fock orbitals with a frozen core, in def2-TZVPP, plus MP2's change on going to def2-QZVPP. It isn't extrapolated to a complete basis. Transition metals' outer s and p shells, and the d shells of Ga to Br and In to I, are correlated in these valence bases with no counterpoise correction, which overbinds their saddles and complexes (by up to 26 kJ/mol, or 39%, in a few tests in MP2).", "thermal_terms": "Ideal gases at 1 bar, of rigid rotors with unscaled harmonic vibrations, each in one conformer. The entropy of modes under about 100 cm⁻¹ is damped by Grimme's formula. All the methods share these terms.", "rates": "Transition-state theory from the free reactants over each saddle, with Eckart's tunnelling. That is in series with their meeting, as hard spheres 5 Å across, and with the products' parting, by detailed balance with such a meeting (or for a single product, with its falling apart at kT/h). They're forward rates, in the limit of high pressure, with any complex in a steady state. An error of 10 kJ/mol changes one eightfold at 300 °C. The shared entropies' error can be tenfold too, and isn't in the spread."}, "known_errors": ["Against measurements on small molecules, ωB97M-V missed three of our five marks. Its reaction enthalpies are off by 7 kJ/mol on average (8%) in 27 cases with no transition metal, which passed, and by 20 (24%) in 14 with one, which missed. Its 16 rates of abstraction are off threefold on average, which passed. Its 12 other rates are off twentyfold, and their changes between like cases by 106%, which missed. The worst are its only two of transition metals: Ti(NMe2)4 with NH3 is ten million times too slow, for no known reason, and Fe(CO)4 with H2, which changes spin, 20,000 times too fast. Its 20 activation energies are off by 7 kJ/mol (42%), which missed. In that order CCSD(T), which lacks that Ti case, is off by 6%, 16%, elevenfold, eightfold and 21%. Four more cases have no calculated rate. Nearly all the rates are of silanes and germanes, and none is of Mo, W, Ru, Rh or Ir, nor of an exchange between centres, a silylation, an addition to an oxo or a transfer of O.", "In 47 random cases with a rate, most of them small, a separate search from other random starts gave one over ten times higher in 1 (2%), by 300,000 times, and over ten times lower in 2.", "DFT refines only the potential's lowest saddle for a stage, unless that fails. "], "molecules": {"GaH2(C2H5)": {"spin": "singlet", "reacting_bonds": ["Ga–C 1.97 Å, order 1.01"], "charges_e": ["Ga +0.42"], "dipole_D": 0.78, "symmetry_number": 1}, "BH3": {"spin": "singlet", "reacting_bonds": ["B–H 1.20 Å, order 0.98"], "charges_e": ["B +0.18"], "dipole_D": 0.0, "symmetry_number": 6}, "GaH3": {"spin": "singlet", "reacting_bonds": ["Ga–H 1.57 Å, order 0.96"], "charges_e": ["Ga +0.40"], "dipole_D": 0.0, "symmetry_number": 6}, "BH2CH2CH3": {"spin": "singlet", "reacting_bonds": ["B–C 1.56 Å, order 1.10"], "charges_e": ["B +0.17"], "dipole_D": 0.69, "symmetry_number": 1}}, "reaction_enthalpy_at_298_K_kJ_mol": {"ωB97M-V": -30.3, "PW6B95-D3(BJ)": -29.9, "PBE0-D3(BJ)": -31.8, "r²SCAN-D4": -31.5, "CCSD(T)": -21.3, "range": "10.5 kJ/mol, 36% of their mean size", "signs": "agree"}, "of_which_zero_point_kJ_mol": -0.6, "reaction_entropy_at_298_K_J_mol_K": 5.0, "ωB97M-V_reaction_free_energy_at_1_bar_kJ_mol": {"100 °C": -32.3, "200 °C": -32.9, "300 °C": -33.4, "400 °C": -34.0}, "paths": [{"whole_spin": "singlet", "tries": 64, "path": "The lowest found. A lower one may exist.", "stages": [{"no_barrier": "On the potential the free reactants can fall together into the products' complex with no barrier. ωB97X-D3(BJ) single points at 21 places on that approach, from +1 to -131 kJ/mol over those molecules in their lowest spins, show none over 4 kJ/mol, though one between two of them wouldn't show, and that functional and basis tend to bind more than ωB97M-V does."}], "lowest_complexes_found": [{"what": "the reactants' complex", "enthalpy_over_the_free_reactants_at_298_K_kJ_mol": {"ωB97M-V": -142.9, "PW6B95-D3(BJ)": -154.3, "PBE0-D3(BJ)": -161.5, "r²SCAN-D4": -162.3, "range": "19.4 kJ/mol, 12% of their mean size", "signs": "agree"}, "entropy_at_298_K_J_mol_K": -152.5, "parting": ["Ga–C 1.96 Å, order 1.04", "B–H 1.29 Å, order 0.53"], "forming": ["Ga–H 1.79 Å, order 0.41", "B–C 3.53 Å, order 0.00"], "other_bonds_between_the_two": ["Ga–B 2.20 Å, order 0.34", "H–B 1.29 Å, order 0.53"], "charge_on_the_first_reactants_atoms_e": 0.23}, {"what": "the products' complex", "enthalpy_over_the_free_reactants_at_298_K_kJ_mol": {"ωB97M-V": -142.4, "PW6B95-D3(BJ)": -152.5, "PBE0-D3(BJ)": -161.5, "r²SCAN-D4": -161.5, "range": "19.1 kJ/mol, 12% of their mean size", "signs": "agree"}, "entropy_at_298_K_J_mol_K": -162.1, "parting": ["Ga–C 3.38 Å, order 0.00", "B–H 1.31 Å, order 0.50"], "forming": ["Ga–H 1.76 Å, order 0.45", "B–C 1.59 Å, order 1.09"], "other_bonds_between_the_two": ["Ga–B 2.20 Å, order 0.37", "Ga–H 1.76 Å, order 0.45"], "charge_on_the_first_reactants_atoms_e": 0.14}]}], "rates": {"no_saddle": "The methods enter only by the reaction's free energy, so their agreement says nothing of the rate's error.", "°C": [100, 200, 300, 400], "log10_rate_constant_cm3_per_molecule_and_s": {"hard spheres": [-9.2, -9.1, -9.1, -9.1]}, "ωB97M-V_log10_chance_per_collision": [0.0, 0.0, 0.0, 0.0], "ωB97M-V_limited_at_300_°C_by": "the reactants' meeting, so this is only a ceiling, and the need to line up can make the real rate far lower"}, "run_times": ["search over shapes, conformers and spins, with the learned potential OrbMol-v2, 4 runs (4 to 10 atoms): 11 to 29 s each on 4 vCPUs (AMD EPYC).", "ωB97X-D3(BJ) relaxations and vibrations, and single points in four functionals, in PySCF, 4 runs (4 to 10 atoms): 14 to 163 s each on 4 vCPUs (AMD EPYC, Intel Xeon).", "search for a reaction's path, with the learned potential OrbMol-v2 (14 atoms): 235 s on 16 vCPUs (AMD EPYC).", "ωB97X-D3(BJ) single points along a path, in PySCF (14 atoms): 124 s on 8 vCPUs (AMD EPYC).", "ωB97X-D3(BJ) relaxation of a complex, its vibrations, and single points in four functionals, in PySCF, 2 runs (14 atoms): 300 to 476 s each on 8 vCPUs (AMD EPYC).", "CCSD(T) in a triple-zeta basis, and MP2 in that and a quadruple-zeta one, in PySCF (10 atoms): 222 s on 8 vCPUs (AMD EPYC).", "CCSD(T) in a triple-zeta basis, and MP2 in that and a quadruple-zeta one, in PySCF, 3 runs (4 to 10 atoms): 5 to 103 s each on 4 vCPUs (AMD EPYC, Intel Xeon)."]}